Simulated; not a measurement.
{"series": "Adsorption of compounds of Ru on fluorinated anatase TiO₂(101), with 5.2 terminal F and 5.2 bridging F per nm²", "what_changes": "the ligands", "about": "These values are gathered from the members' own records, and the series may have further members that aren't given here. A pair of members is compared in the methods that have both. The methods disagree on it if two put it in opposite orders, each by more than any stated margin, and it's otherwise too close to tell if one is within that margin. Signs are counted likewise. A percentage is null where the mean size is within the margin. Agreement between methods doesn't show that they're right.", "quantities": [{"quantity": "adsorption energy, in eV", "methods_and_checks": ["Plane-wave PAW DFT, with one adsorbate in a periodic slab's cell. A learned potential proposed the poses, r²SCAN+rVV10 relaxed the best, and the other functionals took its lowest structure, which they relaxed again on metals and left as it was elsewhere, so another form may be lower in them. Each value is for the lowest structure found in which the adsorbate stays whole, counted from the clean slab and the free adsorbate, and is negative for binding. A member that reacted in every start, or in effect in its lowest structure, is missing. Reactions weren't searched for and no barrier was calculated, so a member with no remark on a lower product may be only metastable too. Members can also differ in their cell, as each one's coverage shows, and unlike surfaces in their slab's thickness and in how fully they're ended."], "members": [{"member": "RuO4", "note": "0.9 per nm²; no bond to the surface; its class is unchecked against measurements", "r²SCAN+rVV10": -0.35, "rev-vdW-DF2": -0.22, "RPBE-D3": -0.33, "HSE06-D3": -0.42, "ωB97M-V": -0.33}, {"member": "RuCp2", "note": "0.9 per nm²; no bond to the surface; its class is unchecked against measurements; its own record has a doubt", "r²SCAN+rVV10": -0.92, "rev-vdW-DF2": -0.86, "RPBE-D3": -0.95, "HSE06-D3": -0.68}, {"member": "Ru(EtCp)2", "note": "0.9 per nm²; no bond to the surface; its class is unchecked against measurements; its own record has a doubt", "r²SCAN+rVV10": -1.23, "rev-vdW-DF2": -1.11, "RPBE-D3": -1.21, "HSE06-D3": -1.01}], "agreement": {"margin": 0.05, "all methods": {"on_each_member's_sign": {"agree": 3, "disagree": 0}, "on_each_pair's_order": {"agree": 3, "disagree": 0}}, "rev-vdW-DF2 against r²SCAN+rVV10": {"on_each_member's_sign": {"agree": 3, "disagree": 0}, "on_each_pair's_order": {"agree": 3, "disagree": 0}, "mean_difference": 0.103, "mean_absolute_difference_as_percent_of_the_mean_size": 12.4, "mean_absolute_difference_in_changes_between_members_as_percent_of_their_mean_size": 8.0}, "RPBE-D3 against r²SCAN+rVV10": {"on_each_member's_sign": {"agree": 3, "disagree": 0}, "on_each_pair's_order": {"agree": 3, "disagree": 0}, "mean_difference": 0.00333, "mean_absolute_difference_as_percent_of_the_mean_size": 2.8, "mean_absolute_difference_in_changes_between_members_as_percent_of_their_mean_size": 5.7}, "HSE06-D3 against r²SCAN+rVV10": {"on_each_member's_sign": {"agree": 3, "disagree": 0}, "on_each_pair's_order": {"agree": 3, "disagree": 0}, "mean_difference": 0.13, "mean_absolute_difference_as_percent_of_the_mean_size": 21.2, "mean_absolute_difference_in_changes_between_members_as_percent_of_their_mean_size": 35.2}}}]}